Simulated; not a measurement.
{"what": "One Kr atom of 50 eV hits bare Si(100), with buckled dimers (p(2×2)), along the normal, as an ion from a plasma would", "aimed_at": "point 1 of an evenly scattered sequence", "series": "Other records change one of the energy, the projectile, the angle, the aim and the surface.", "method": "Born–Oppenheimer dynamics on r²SCAN forces from plane-wave PAW DFT in VASP, at a cutoff of 400 eV, with the PAW files Si_GW, H_GW and Kr_GW, the Γ point, Gaussian smearing of 0.08 eV and no dipole correction. Our script moved the atoms by velocity Verlet, with a varying time step. The slab was relaxed in r²SCAN, to forces of 0.04 eV/Å, and starts at rest, with no thermal or zero-point motion. The Kr arrives as a neutral atom with 50 eV far from the surface, and stands for an ion that has been neutralised on its way in. The atoms at the slab's back are on weak springs, with friction and a mass of at least 16 daltons, so that they take up the shock as a deep solid would. Atoms over 6.1 Å to the side of the first contact have a weaker friction, which takes up what would have spread sideways, unless the projectile has touched them or they're off their sites. Spin-polarised states are tried as atoms come loose. They're also tried every 70 steps while a bond is broken. From 417 fs on, up to 32 more trials come every four steps while a recoil of B, C, N, O, S, Se, Mo or W that has been torn from its bonds has no moment, or has come back with a high spin (when a lower one is tried), and up to 20 of them every ten steps while a bond is broken and there's no spin. A torn recoil counts as loose. If a trial's state is lower, and the atom or group that gains the moment is loose, that gets the difference back as motion, having been pulled back by too high a state. Otherwise the difference is lost. Whatever comes clear of the slab is taken out of the cell, and its energy is corrected for the rest of its way by calculating it and the slab apart. The run ends 60 fs after the last atom had 1 eV or was on its way out, or at a limit of time or steps. It goes on for up to 510 fs after the hardest collision while a halogen, or a projectile heavier than He, is driven in and most of the energy is potential, since it may then rebound. This one reached its limit at 702 fs, and was continued while something was on its way out, for up to half as long again. If a bond has changed, an atom other than H is over 2 Å from its place, or the slab has gained or lost an atom, it's then relaxed with its back held, which is a sudden quench.", "surface": "The slab was cut from the bulk crystal, with 7 atomic layers and an H-capped back. The lowest 2 layers and their H are held. The p(2×2) buckling stands in for the real face's closely related c(4×2). For this impact it was repeated sideways, to 2 times the area and thickened by 2.7 Å of its crystal. The cell is Si₁₄₄H₃₂, over 236 Å², and 11.9 Å thick. Here only 64 atoms count as its back, and the rest are free.", "known_errors": "This is one trajectory, and no yield or mean. The first collision changes smoothly with the aim and the energy, but what leaves and what damage stays can change wholly with a shift of a few tenths of an Å, as a real surface's vibrations would bring. The surface is undamaged, where one under a plasma is soon disordered. The electrons stay in their ground state, so an ion's neutralisation energy and any heating of the electrons are left out. Along the part of its path that lies no more than 1 Å outside the slab, Lindhard and Scharff's formula puts the projectile's loss to them at 2.3 eV (5% of its energy), which is only a rough guide for so slow an atom. The usual cells' sizes and frictions were tested with the learned potential NEP89 and a ZBL repulsion, on 780 impacts of Ar at 25 to 75 eV on 13 surfaces, against cells of about 800 to 1,500 atoms, which for the amorphous ones were wider but no deeper. The projectile's fate was the same in 97%, and the energy that it kept differed by a mean 0.4% of the impact's. Where either cell lost an atom off its top, both lost as many in about 70%. The counts of broken bonds differed by 28% of their mean. This sort of impact hasn't been checked against measurements.", "doubts": ["Some of these results are doubtful; see the notes after them."], "depths": "Depths count down from the host's top, which is the highest atom of its own elements in the slab at rest, outside any loose molecule, and are negative above that. Bonds are judged by distance.", "first_atoms_near_the_line_of_flight_in_r²SCAN": [{"atom": "Si", "depth_Å": 0.0, "off_the_line_by_Å": 1.79, "bonded_to": "3 Si", "its_shortest_bond_Å": 2.32}, {"atom": "Si", "depth_Å": 1.43, "off_the_line_by_Å": 0.84, "bonded_to": "4 Si", "its_shortest_bond_Å": 2.33}, {"atom": "Si", "depth_Å": 2.67, "off_the_line_by_Å": 1.49, "bonded_to": "4 Si", "its_shortest_bond_Å": 2.38}, {"atom": "Si", "depth_Å": 4.08, "off_the_line_by_Å": 1.92, "bonded_to": "4 Si", "its_shortest_bond_Å": 2.37}], "outcome_in_r²SCAN": "The Kr is reflected, and keeps 1.39 eV (2.8% of its energy). Nothing else leaves within 726 fs. Once relaxed, atoms of the slab that have moved by over 1 Å: 15 Si (the deepest began 5.5 Å beneath the host's top), of which 1 took a like atom's place. The furthest move is 6.20 Å. Bonds between its remaining atoms that are broken: 18 Si–Si. New ones: 25 Si–Si (2.24 to 2.69 Å).", "the_trajectory_in_r²SCAN": {"fs": 726, "steps": 274, "the_projectile's_greatest_depth_Å": 4.65, "its_closest_approaches_Å": {"Si": 1.74}, "falls_to_a_lower_electronic_state": ["0.01 eV at 117 fs", "0.03 eV at 495 fs", "0.02 eV at 633 fs"], "what_came_clear": [{"what": "Kr", "through": "the top", "clear_after_fs": 726, "kinetic_energy_far_away_eV": 1.39, "degrees_from_the_normal": 29, "turned_by_degrees": 151, "cost_of_the_rest_of_its_way_when_taken_out_eV": 0.02}], "greatest_kinetic_energy_of_one_of_the_slab's_atoms_eV": {"Si": {"in_the_trajectory": 10.05, "from_a_head-on_collision_of_two_free_atoms": 37.6}}, "where_the_energy_is_at_the_end_eV": {"the_motion_of_all_that_left": 1.39, "the_motion_of_all_that_stayed": 8.19, "potential_energy": 19.51, "taken_up_by_friction": 20.88, "lost_in_changes_of_electronic_state": 0.06, "lost_by_the_total's_error": -0.03}, "some_steps": {"columns": ["fs", "the projectile's depth, Å", "its kinetic energy, eV", "its nearest atom, Å", "the slab's kinetic energy, eV", "the potential energy, eV"], "rows": [[1.2, -3.42, 50.0, "Si 3.86", 0.0, 0.0], [7.3, -2.77, 49.89, "Si 3.30", 0.0, 0.12], [13.3, -2.12, 49.38, "Si 2.78", 0.01, 0.64], [19.5, -1.47, 47.86, "Si 2.36", 0.1, 2.08], [25.7, -0.82, 44.45, "Si 2.10", 0.59, 5.0], [32.3, -0.18, 38.52, "Si 1.93", 2.3, 9.23], [38.1, 0.32, 30.69, "Si 1.74", 6.65, 12.73], [39.6, 0.45, 28.63, "Si 1.75", 8.47, 12.96], [116.7, 3.29, 1.61, "Si 2.49", 16.3, 31.86], [314.7, 3.99, 1.48, "Si 2.77", 11.72, 29.52], [524.7, 0.29, 1.28, "Si 3.08", 8.34, 25.49], [704.7, -2.5, 1.42, "Si 4.05", 9.61, 18.68]]}}, "the_hardest_collision": {"about": "The step with the greatest force on the projectile, before anything had left. Its potential energy counts from the slab at rest and the projectile far away, and is a single point in each method on r²SCAN's structures. ", "fs": 38.1, "depth_Å": 0.32, "nearest_atom": "Si", "distance_Å": 1.74, "r²SCAN_force_eV_per_Å": 25.8, "the_projectile's_kinetic_energy_eV": 30.69, "potential_energy_eV": {"r²SCAN": 12.73, "r²SCAN+rVV10": 12.52, "PBEsol": 11.69, "RPBE": 13.17}, "the_methods'_spread": "1.48 eV, which is 3% of the impact's energy"}, "afterwards": {"about": "The slab was relaxed in r²SCAN to forces of 0.05 eV/Å, which can leave a few tenths of an eV of strain. The lasting energy is that of this slab, and of each atom or group that was taken out, relaxed and at rest, over the untouched slab's and the free projectile's. The other methods' are single points on r²SCAN's structures. One k-point couples the damage to its periodic images, so each method's value includes +1.63 eV, by which a shifted 2×2 mesh changes r²SCAN's on the same structures.", "lasting_energy_eV (negative is downhill)": {"r²SCAN": 9.2, "r²SCAN+rVV10": 9.03, "PBEsol": 6.82, "RPBE": 8.22}, "methods_on_its_sign": "they agree", "starting_places_with_no_like_atom_within_1_Å": "14 Si", "the_furthest_moves_of_over_1_Å": ["Si from -1.32 2.18 -2.98 to -4.71 6.99 -4.92", "Si from -1.78 -0.08 0.00 to -6.49 1.00 0.67", "Si from 1.39 -0.53 -2.67 to 4.40 -0.67 -5.77", "Si from -0.12 0.83 -1.43 to 2.27 2.99 -3.12", "Si from -3.34 1.48 -0.71 to -5.03 2.73 0.13", "Si from -0.88 4.45 -0.01 to -0.73 3.40 -1.76", "Si from 4.05 -0.48 -5.55 to 3.79 -0.02 -3.61", "Si from 6.85 -3.27 -5.55 to 6.45 -1.66 -5.13", "Si from 5.45 -1.87 -4.31 to 5.44 -1.48 -2.77", "Si from 2.73 0.85 -4.08 to 1.45 0.29 -3.41"]}, "starting_structure": {"about": "36 atoms at and beneath the first contact, relaxed in r²SCAN. All places are in Cartesian Å, with x and y from the aim, and z from the host's top. The line of flight crosses x = y = 0 at z = 1.99.", "cell": [[10.872, 10.872, 0.0], [-10.872, 10.872, 0.0], [0.0, 0.0, 25.9]], "r²SCAN_gap_on_these_k-points_eV": 0.43, "atoms": ["Si -1.78 -0.08 0.00", "Si 3.65 5.36 0.00", "Si -0.88 4.45 -0.01", "Si 4.55 -0.98 -0.01", "Si -6.32 -0.98 -0.01", "Si -0.88 -6.42 -0.01", "Si -4.76 -2.54 -0.70", "Si 0.69 2.89 -0.71", "Si 2.09 -3.95 -0.71", "Si -3.34 1.48 -0.71", "Si -0.12 0.83 -1.43", "Si -2.70 -1.73 -1.43", "Si 2.74 3.70 -1.44", "Si 2.91 -1.90 -1.45", "Si -2.53 3.54 -1.45", "Si 0.04 -4.76 -1.45", "Si -5.40 0.67 -1.45", "Si 5.47 0.67 -1.45", "Si 0.04 6.11 -1.45", "Si -1.33 -3.25 -2.67", "Si 1.39 -0.53 -2.67", "Si 4.11 2.19 -2.68", "Si -1.32 2.18 -2.98", "Si -4.04 -0.53 -2.98", "Si 1.39 4.90 -2.98", "Si 4.11 -3.25 -2.98", "Si 0.05 -1.92 -4.08", "Si 2.73 0.85 -4.08", "Si -2.71 -4.59 -4.08", "Si -2.66 0.81 -4.31", "Si 0.01 3.57 -4.31", "Si -1.27 -0.59 -5.55", "Si 1.41 2.17 -5.55", "Si 1.37 -3.23 -5.55", "Si 4.05 -0.48 -5.55", "Si 0.05 0.81 -6.90"]}, "notes_on_the_results": {"doubts": ["The run reached its limit of time at 702 fs, and was stopped at 726, so more might yet have happened."]}, "run_times": ["r²SCAN relaxation in VASP (176 atoms): 1,310 s on 32 vCPUs (Intel Xeon).", "single points of a free atom or molecule in VASP, in several spin states (r²SCAN) (1 atoms): 33 s on 16 vCPUs (AMD EPYC).", "a leg of a r²SCAN trajectory in VASP, 12 runs (177 atoms): 2,589 to 8,444 s each on 32 vCPUs (AMD EPYC, Intel Xeon).", "single points in VASP (r²SCAN, r²SCAN+rVV10, PBEsol, RPBE), 3 runs (176 to 177 atoms): 286 to 559 s each on 32 vCPUs (AMD EPYC, Intel Xeon).", "single points of a free atom or molecule in VASP, in several spin states (r²SCAN, r²SCAN+rVV10, PBEsol, RPBE) (1 atoms): 46 s on 16 vCPUs (AMD EPYC).", "r²SCAN relaxation in VASP, after an impact (176 atoms): 6,051 s on 32 vCPUs (AMD EPYC).", "single point in VASP (r²SCAN), 2 runs (176 atoms): 540 to 627 s each on 32 vCPUs (AMD EPYC, Intel Xeon).", "r²SCAN single point in VASP, with Bader's charges by critic2 (176 atoms): 283 s on 32 vCPUs (AMD EPYC)."]}